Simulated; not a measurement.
{"formula": "CdGaSbSe", "space_group": "R3m", "property": "a calculation that gave no result", "of": {"calculation": "a switching path"}, "method": {"name": "a switching path, for the crystal as relaxed in r²SCAN+rVV10", "program": "The DFT code for the ground state"}, "notes": ["The remaining notes are on the crystal's structure and ground state.", "Without spin–orbit coupling, a narrow gap in r²SCAN+rVV10 of a compound of Sb, Te, Hg or Tl can be too wide as well as too narrow.", "With spin–orbit coupling a gap in r²SCAN+rVV10 is usually too narrow, so it needn't be nearer the real one than the gap without."], "structure": {"cell": {"a": 4.305, "c": 21.238}, "sites": [["Cd", "3a", 0, 0, 0], ["Ga", "3a", 0, 0, 0.4956], ["Sb", "3a", 0, 0, 0.8692], ["Se", "3a", 0, 0, 0.3799]], "relaxed_in": "r²SCAN+rVV10", "starting_structure": "a guess, made by putting other elements into a structure that a learned potential had relaxed, and scaling its cell"}, "ground_state": {"method": "r²SCAN+rVV10", "program": "dft", "energy_above_hull_meV_per_atom": 13, "magnetic_order": "none"}, "notes_on_the_results": {"notes": ["The polarisation would be the change from a reference, a non-polar structure halfway to the reversed crystal, and each one that DFT was given couldn't be relaxed, or changed too far as it relaxed. The search found only far references, which take a large shear, or a shift of over 1.2 Å for some atom or 0.56 Å as a root mean square. A real crystal may well not switch by so long a route."]}, "run_times": {"this_calculation": ["r²SCAN+rVV10 relaxation, 2 runs (4 atoms): 16 s (392 k-points, 4 steps) and 33 s (192 k-points, 15 steps) on 4 vCPUs (AMD EPYC).", "r²SCAN+rVV10 relaxation (4 atoms, 2,268 k-points, 4 steps): 10 s on 16 vCPUs (AMD EPYC).", "Together these used 5.9 vCPU-minutes."]}}